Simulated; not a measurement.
{"series": "Core-level shifts of Si in wurtzite ZnO", "what_changes": "its site, its partner and the charge", "about": "These values are gathered from the members' own records, and the series may have further members that aren't given here. A pair of members is compared in the methods that have both. The methods disagree on it if two put it in opposite orders, each by more than any stated margin, and it's otherwise too close to tell if one is within that margin. Signs are counted likewise. A percentage is null where the mean size is within the margin. Agreement between methods doesn't show that they're right.", "quantities": [{"quantity": "its Si 2p shift, against the line of Si_Zn(+2) in the same crystal, in eV", "methods_and_checks": ["Each is a ΔSCF shift in VASP, with a whole core hole, on r²SCAN's structure in a cell of 140 sites, and is positive for a higher binding energy. A small v is a vacancy. This method missed its lab check: r²SCAN's shifts of hosts' atoms were a mean 56% off those measured for the same bonds at surfaces, at interfaces and in films, mostly too large at charged defects and too small at neutral ones, and its shifts of guests were 89% off. That of Si–H in silicon had the wrong sign, and no metal's line was checked. In our tests on a few gas molecules, the frozen core of this PAW file for Si made Si 2p shifts about 10% larger than all-electron ΔSCF's in PySCF with bonds to F or Cl, and about 20% with bonds to O."], "members": [{"member": "Ag_Zn–Si_Zn(+1)", "note": "The Si has 4 O at 1.63 to 1.67 Å.", "r²SCAN": -0.49, "HSE06": -0.5, "PBEsol": -0.48}, {"member": "Cu_Zn–Si_Zn(+1)", "note": "The Si has 4 O at 1.63 to 1.67 Å.", "r²SCAN": -0.57, "HSE06": -0.6, "PBEsol": -0.54}, {"member": "Li_Zn–Si_Zn(+1)", "note": "The Si has 4 O at 1.64 to 1.67 Å.", "r²SCAN": -0.48, "HSE06": -0.5, "PBEsol": -0.46}, {"member": "Mg_Zn–Si_Zn(+2)", "note": "The Si has 4 O at 1.66 to 1.67 Å.", "r²SCAN": 0.03, "HSE06": 0.03, "PBEsol": 0.03}, {"member": "N_O–Si_Zn(+1)", "note": "The Si has 1 N at 1.69 Å and 3 O at 1.69 Å.", "r²SCAN": -1.12, "HSE06": -1.15, "PBEsol": -1.02}, {"member": "Na_Zn–Si_Zn(+1)", "note": "The Si has 4 O at 1.63 to 1.67 Å.", "r²SCAN": -0.47, "HSE06": -0.48, "PBEsol": -0.45}, {"member": "Si_Zn–Sn_Zn(+2)", "note": "The Si has 4 O at 1.62 to 1.67 Å.", "r²SCAN": -0.26, "HSE06": -0.3, "PBEsol": -0.21}, {"member": "Si_Zn–v_Zn(0)", "note": "The Si has 4 O at 1.62 to 1.68 Å.", "r²SCAN": -0.9, "HSE06": -0.93, "PBEsol": -0.87}], "agreement": {"margin": 0.1, "all methods": {"on_each_member's_sign": {"agree": 7, "disagree": 0, "too_close_to_tell": 1}, "on_each_pair's_order": {"agree": 22, "disagree": 0, "too_close_to_tell": 6}}, "HSE06 against r²SCAN": {"on_each_member's_sign": {"agree": 7, "disagree": 0, "too_close_to_tell": 1}, "on_each_pair's_order": {"agree": 22, "disagree": 0, "too_close_to_tell": 6}, "mean_difference": -0.0212, "mean_absolute_difference_as_percent_of_the_mean_size": 3.9, "mean_absolute_difference_in_changes_between_members_as_percent_of_their_mean_size": 3.9}, "PBEsol against r²SCAN": {"on_each_member's_sign": {"agree": 7, "disagree": 0, "too_close_to_tell": 1}, "on_each_pair's_order": {"agree": 22, "disagree": 0, "too_close_to_tell": 6}, "mean_difference": 0.0325, "mean_absolute_difference_as_percent_of_the_mean_size": 6.0, "mean_absolute_difference_in_changes_between_members_as_percent_of_their_mean_size": 8.1}}}]}